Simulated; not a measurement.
{"material": "P6₃mc AlN(0001)A on R-3m LiRhO₂(0001)", "family": "junctions of semiconductors and insulators", "design": {"substrate": "LiRhO2", "film": "AlN", "fit": 1}, "method": "One abrupt interface between two stoichiometric slabs in vacuum, at 0 K, with the film strained to the substrate. Indices are on the axes of each space group's standard setting. Each crystal was relaxed beforehand in r²SCAN+rVV10 in VASP. The learned potential PET-MAD ranked its faces and endings, and with D3 chose the arrangement, and but for magnetic metals and some other magnets set the film's thinning and inner displacements and each slab's far face, which DFT holds as they are. r²SCAN+rVV10 in our DFT code (PAW, 480 eV, dipole correction) relaxed up to 6 Å on each side of the interface, and the same atoms of each slab alone, for up to three pairs of endings. The values are those of the pair with the highest work of separation less the cost of its two cuts, which is the potential's less what the bare slabs gain in DFT. Band edges are those of the unstrained bulk crystals in HSE06, plus any spin–orbit shift from r²SCAN in VASP, lined up by the atoms' potentials in each slab's middle, and followed to the interface along any field there.", "check_against_measurements": {"summary": "The valence offsets were compared with published measurements on 103 pairs, whatever face was measured, and the conduction offsets on 40, many of them derived from measured gaps. They were 0.91 and 0.93 eV off (root mean square). Half of the valence offsets were within 0.38 eV, but 19 missed by over 1 eV, and the worst by 3.9 eV. Sorted afterwards, those with a face that is said to be made neutral by a partly filled plane, or with a warning of a field, did no better than predicting no change, and those with a gap of over 6 eV were about 1.2 eV off. The work and the dipole are unchecked. About a fifth of the library was added after this comparison: most of its magnets, ordered alloys and semimetals, every crystal of over 24 atoms, and those with Pr, Nd or a noble gas.", "properties": {"valence offset": {"bar": "missed, with a mean error in a change of 0.92 eV, against a bar of 0.35 and 1.76 for predicting no change", "least_change_taken_as_resolved": "0.95 eV"}, "conduction offset": {"bar": "missed, with a mean error in a change of 0.70 eV, against a bar of 0.35 and 1.42 for predicting no change", "least_change_taken_as_resolved": "0.95 eV"}}}, "known_limit": "Our DFT code often warns that a k-mesh, which is shifted off Γ, lacks the crystal's symmetry. For 107 bulk crystals with that warning, the HSE06 gaps were within 0.1 eV of VASP's. Its effect on the slabs is untested.", "warnings": ["Nothing tests how far the two crystals would react in time, or whether this interface could be grown. Other faces, endings or oxygen contents can give very different values."], "caution": "Some of these results are doubtful; see the notes after them.", "substrate": {"formula": "LiRhO2", "space_group": "R-3m", "lattice_lengths_A": [3.034, 3.034, 13.973], "face": "(0001)", "cells_in_the_ending": 2, "outer_planes_before_relaxing": "Li, O₂ at 1.2 Å, Rh₂ at 2.3 Å", "on_the_relaxed_bare_face": "each element's outermost atom lies at a depth of 0.0 Å for Li, 0.8 Å for O and 1.9 Å for Rh", "hse06_gap_eV": 3.38, "r2scan_rvv10_gap_without_spin_orbit_coupling_eV": 1.85, "spin_orbit_coupling_included": true, "bare_ionisation_energy_eV": 3.8, "bare_electron_affinity_eV": 0.42}, "film": {"formula": "AlN", "space_group": "P6_3mc", "lattice_lengths_A": [3.102, 3.102, 4.972], "face": "(0001)A", "cells_in_the_ending": 4, "outer_planes_before_relaxing": "Al₃, N₄ at 0.6 Å, Al₄ at 2.5 Å", "on_the_relaxed_bare_face": "each element's outermost atom lies at a depth of 0.0 Å for Al and 0.2 Å for N", "note": "The lattice lengths are the unstrained crystal's, and the bare levels the strained film's.", "hse06_gap_eV": 5.64, "r2scan_rvv10_gap_without_spin_orbit_coupling_eV": 4.88, "spin_orbit_coupling_included": false, "bare_ionisation_energy_eV": 5.56, "bare_electron_affinity_eV": -0.08}, "fit": "4 cells of AlN(0001)A on 4 of LiRhO₂(0001), with [1-210] along [2-1-10], in 31.9 Å² and 136 atoms; the film is strained by −2.2% and −2.2% in the plane and +1.2% along its normal", "values": {"valence_offset_eV": 1.22, "conduction_offset_eV": 3.48, "work_of_separation_J_per_m2": 3.36, "shortest_distance_across_A": 1.82, "interface_dipole_eV": 2.98, "alignment": "staggered (type II), with the lower conduction edge in LiRhO₂ and the higher valence edge in AlN"}, "standard_errors": {"valence_offset_eV": 0.14, "conduction_offset_eV": 0.14, "interface_dipole_eV": 0.14}, "definitions": {"valence_offset_eV": "The film's valence edge less the substrate's.", "conduction_offset_eV": "The film's conduction edge less the substrate's.", "work_of_separation_J_per_m2": "The energy to part the interface into two relaxed slabs, with the film still strained.", "shortest_distance_across_A": "The shortest distance between an atom of the substrate and one of the film.", "interface_dipole_eV": "How far joining raises the film's levels against the substrate's, from where a common vacuum level puts them.", "standard_errors": "Rough allowances for tied endings, a field in a slab, charge in r²SCAN's bands or a semimetal's gap on the k-mesh. They aren't statistical, and leave out the method's own error."}, "search": ["the learned potential PET-MAD, with D3's dispersion, relaxed 32 placings of 2 pairs of endings, and has a work of separation of 3.57 J/m² for this one", "LiRhO₂(0001) is made neutral by a partly filled outer plane, and ends, before relaxing and in 2 cells of its face, in Li, O₂ at 1.2 Å, Rh₂ at 2.3 Å", "AlN(0001)A is made neutral by a partly filled outer plane, and ends, before relaxing and in 4 cells of its face, in Al₃, N₄ at 0.6 Å, Al₄ at 2.5 Å"], "other_endings": [], "bonding": "shortest distance across 1.82 Å (N–Li, the film's atom first); contacts within 1.17 times their covalent radii and 0.7 Å of both atoms' shortest: N–Li 12.5 per nm² at 1.82–1.92 Å, Al–O 9.4 per nm² at 1.93–1.98 Å, Al–Li 6.3 per nm² at 2.38 Å", "structure": {"cell_A": [[3.034, 5.256, 0.0], [-6.069, 0.0, 0.0], [0.0, 0.0, 53.76]], "symbols": "Li O O Rh Rh O O Li Li O O Rh Rh O O Li Li O O Rh Rh O O Li Li O O Rh Rh O O Li Li O O Rh Rh O O Li Li O O Rh Rh O O Li Li O O Rh Rh O O Li Li O O Rh Rh O O Li Al N N N N Al Al Al Al N N N N Al Al Al Al N N N N Al Al Al Al N N N N Al Al Al Al N N N N Al Al Al Al N N N N Al Al Al Al N N N N Al Al Al Al N N N N Al Al Al Al N N N N Al Al Al", "substrate_atoms": 64, "positions_from_the_learned_potential_A": [[-3.03, 3.55, 6.69], [-1.52, 2.68, 7.46], [-3.04, 5.22, 7.53], [-3.04, 1.75, 8.55], [-1.52, 4.39, 8.62], [-1.52, 0.91, 9.66], [-3.04, 3.47, 9.69], [-1.51, 2.63, 10.9], [-3.03, 5.25, 10.92], [-3.03, 1.75, 12.14], [-1.52, 4.38, 12.14], [-1.52, 0.88, 13.22], [-3.03, 3.5, 13.22], [-3.03, 5.26, 14.31], [-1.52, 2.63, 14.31], [-3.03, 1.75, 15.55], [-1.52, 4.38, 15.55], [-1.52, 0.88, 16.79], [-3.03, 3.5, 16.79], [-3.03, 5.26, 17.88], [-1.52, 2.63, 17.88], [-1.52, 4.38, 18.96], [-3.03, 1.75, 18.96], [-1.49, 0.88, 20.17], [-3.02, 3.52, 20.17], [3.02, 5.24, 21.41], [-1.53, 2.62, 21.42], [-1.51, 4.39, 22.48], [-3.05, 1.74, 22.5], [-3.03, 3.49, 23.6], [-1.53, 0.88, 23.6], [-1.41, 2.69, 24.16], [0.0, 3.55, 6.69], [1.52, 2.68, 7.46], [-0.0, 5.22, 7.53], [-0.0, 1.75, 8.55], [1.52, 4.39, 8.62], [-4.55, 0.91, 9.66], [-0.0, 3.47, 9.69], [-4.55, 2.63, 10.9], [0.01, 5.25, 10.92], [0.0, 1.75, 12.14], [1.52, 4.38, 12.14], [-4.55, 0.88, 13.22], [0.0, 3.5, 13.22], [0.0, 5.26, 14.31], [-4.55, 2.63, 14.31], [0.0, 1.75, 15.55], [1.52, 4.38, 15.55], [-4.55, 0.88, 16.79], [0.0, 3.5, 16.79], [0.0, 5.26, 17.88], [-4.55, 2.63, 17.88], [1.52, 4.38, 18.96], [0.0, 1.75, 18.96], [-4.56, 0.87, 20.15], [0.0, 3.51, 20.15], [0.01, 5.25, 21.44], [-4.54, 2.63, 21.44], [1.52, 4.38, 22.51], [0.01, 1.74, 22.48], [0.01, 3.5, 23.5], [-4.57, 0.86, 23.57], [-0.01, 3.5, 25.55], [-3.12, 1.7, 47.07], [-3.12, 0.06, 46.21], [-4.54, 2.52, 46.21], [2.95, 5.2, 46.0], [-1.7, 2.51, 46.21], [-0.09, 3.45, 45.81], [-4.72, 0.77, 45.43], [-3.12, 3.54, 45.43], [-1.52, 0.77, 45.43], [-0.09, 3.45, 43.77], [-4.63, 0.83, 43.57], [-3.12, 3.44, 43.57], [-1.61, 0.83, 43.57], [-0.09, 5.18, 43.0], [1.41, 2.58, 43.0], [2.95, 5.2, 42.98], [-1.59, 2.58, 43.0], [-0.09, 5.2, 41.11], [1.43, 2.57, 41.11], [2.95, 5.2, 41.11], [-1.6, 2.57, 41.11], [-0.09, 3.45, 40.49], [-4.64, 0.82, 40.49], [-3.12, 3.45, 40.49], [-1.6, 0.82, 40.49], [-0.09, 3.45, 38.6], [-4.64, 0.82, 38.6], [-3.12, 3.45, 38.6], [-1.61, 0.82, 38.6], [-0.09, 5.2, 37.97], [1.43, 2.58, 37.97], [2.95, 5.2, 37.97], [-1.61, 2.58, 37.97], [-0.09, 5.2, 36.08], [1.43, 2.57, 36.08], [2.95, 5.2, 36.08], [-1.6, 2.57, 36.08], [-0.09, 3.45, 35.45], [-4.64, 0.82, 35.45], [-3.12, 3.45, 35.45], [-1.6, 0.82, 35.45], [-0.09, 3.45, 33.57], [-4.64, 0.82, 33.57], [-3.12, 3.45, 33.57], [-1.61, 0.82, 33.57], [-0.09, 5.2, 32.94], [1.43, 2.58, 32.94], [2.95, 5.2, 32.94], [-1.61, 2.58, 32.94], [-0.09, 5.2, 31.05], [1.43, 2.57, 31.05], [2.95, 5.2, 31.05], [-1.6, 2.57, 31.05], [-0.09, 3.45, 30.41], [-4.64, 0.82, 30.42], [-3.12, 3.45, 30.41], [-1.61, 0.83, 30.41], [-0.09, 3.45, 28.54], [-4.64, 0.82, 28.56], [-3.12, 3.45, 28.53], [-1.6, 0.83, 28.53], [-0.1, 5.2, 27.88], [1.42, 2.57, 27.88], [2.95, 5.2, 27.93], [-1.59, 2.58, 27.85], [-0.11, 5.25, 26.05], [1.46, 2.53, 26.05], [2.95, 5.21, 26.02], [-1.64, 2.55, 25.98], [-4.62, 0.84, 25.46], [-3.18, 3.44, 25.54], [-1.64, 0.78, 25.54]], "relaxed_positions_A": [[-3.03, 3.55, 6.69], [-1.52, 2.68, 7.46], [-3.04, 5.22, 7.53], [-3.04, 1.75, 8.55], [-1.52, 4.39, 8.62], [-1.52, 0.91, 9.66], [-3.04, 3.47, 9.69], [-1.51, 2.63, 10.9], [-3.03, 5.25, 10.92], [-3.03, 1.75, 12.14], [-1.52, 4.38, 12.14], [-1.52, 0.88, 13.22], [-3.03, 3.5, 13.22], [-3.03, 5.26, 14.31], [-1.52, 2.63, 14.31], [-3.03, 1.75, 15.55], [-1.52, 4.38, 15.55], [-1.52, 0.88, 16.79], [-3.03, 3.5, 16.79], [-3.03, 5.26, 17.88], [-1.52, 2.63, 17.88], [-1.52, 4.38, 18.96], [-3.03, 1.75, 18.96], [-1.5, 0.88, 20.21], [-3.03, 3.51, 20.21], [3.03, 5.25, 21.44], [-1.53, 2.62, 21.44], [-1.51, 4.39, 22.52], [-3.05, 1.74, 22.54], [-3.03, 3.5, 23.63], [-1.52, 0.88, 23.63], [-1.39, 2.7, 24.21], [0.0, 3.55, 6.69], [1.52, 2.68, 7.46], [-0.0, 5.22, 7.53], [-0.0, 1.75, 8.55], [1.52, 4.39, 8.62], [-4.55, 0.91, 9.66], [-0.0, 3.47, 9.69], [-4.55, 2.63, 10.9], [0.01, 5.25, 10.92], [0.0, 1.75, 12.14], [1.52, 4.38, 12.14], [-4.55, 0.88, 13.22], [0.0, 3.5, 13.22], [0.0, 5.26, 14.31], [-4.55, 2.63, 14.31], [0.0, 1.75, 15.55], [1.52, 4.38, 15.55], [-4.55, 0.88, 16.79], [0.0, 3.5, 16.79], [0.0, 5.26, 17.88], [-4.55, 2.63, 17.88], [1.52, 4.38, 18.96], [0.0, 1.75, 18.96], [-4.56, 0.87, 20.19], [0.0, 3.5, 20.2], [0.01, 5.26, 21.45], [-4.54, 2.63, 21.45], [1.52, 4.38, 22.55], [0.01, 1.75, 22.52], [0.01, 3.51, 23.52], [-4.57, 0.87, 23.59], [-0.01, 3.49, 25.62], [-3.12, 1.7, 47.11], [-3.12, 0.06, 46.25], [-4.54, 2.52, 46.25], [2.95, 5.2, 46.04], [-1.7, 2.51, 46.25], [-0.09, 3.45, 45.85], [-4.72, 0.77, 45.47], [-3.12, 3.54, 45.47], [-1.53, 0.77, 45.47], [-0.09, 3.45, 43.81], [-4.63, 0.83, 43.61], [-3.12, 3.44, 43.61], [-1.62, 0.83, 43.61], [-0.09, 5.18, 43.05], [1.41, 2.58, 43.05], [2.94, 5.2, 43.02], [-1.59, 2.58, 43.05], [-0.09, 5.2, 41.15], [1.43, 2.57, 41.15], [2.94, 5.2, 41.15], [-1.61, 2.57, 41.15], [-0.09, 3.45, 40.53], [-4.64, 0.82, 40.53], [-3.12, 3.45, 40.53], [-1.61, 0.82, 40.53], [-0.09, 3.45, 38.64], [-4.64, 0.82, 38.64], [-3.13, 3.45, 38.64], [-1.61, 0.82, 38.64], [-0.09, 5.2, 38.01], [1.43, 2.57, 38.01], [2.94, 5.2, 38.01], [-1.61, 2.57, 38.01], [-0.09, 5.2, 36.12], [1.43, 2.57, 36.12], [2.94, 5.2, 36.12], [-1.61, 2.57, 36.12], [-0.09, 3.45, 35.5], [-4.64, 0.82, 35.5], [-3.12, 3.45, 35.5], [-1.61, 0.82, 35.5], [-0.09, 3.45, 33.61], [-4.64, 0.82, 33.61], [-3.13, 3.45, 33.61], [-1.61, 0.82, 33.61], [-0.09, 5.2, 32.98], [1.43, 2.57, 32.98], [2.94, 5.2, 32.98], [-1.61, 2.57, 32.98], [-0.09, 5.2, 31.09], [1.43, 2.57, 31.09], [2.94, 5.2, 31.09], [-1.61, 2.57, 31.09], [-0.09, 3.45, 30.45], [-4.64, 0.82, 30.47], [-3.12, 3.45, 30.45], [-1.61, 0.82, 30.45], [-0.09, 3.45, 28.58], [-4.64, 0.82, 28.59], [-3.12, 3.45, 28.56], [-1.61, 0.83, 28.56], [-0.1, 5.2, 27.93], [1.42, 2.57, 27.93], [2.95, 5.21, 27.98], [-1.6, 2.58, 27.9], [-0.11, 5.25, 26.08], [1.46, 2.53, 26.08], [2.95, 5.21, 26.05], [-1.64, 2.55, 26.01], [-4.62, 0.84, 25.52], [-3.18, 3.44, 25.6], [-1.64, 0.78, 25.6]], "largest_force_eV_per_A": 0.027}, "notes_on_the_results": {"warnings": ["LiRhO₂'s bare levels, and so the dipole, are those of its partly filled plane, and may be far from a real surface's. So may the line-up, where the crystals hardly bond.", "The slab of AlN carries a field, by which its levels are put 0.93 eV higher at the interface than in its middle. The values are less sure for that.", "Alone, the slab of AlN has states deep in its gap, as a face that isn't fully reconstructed does. Its bare levels, the dipole and the work may therefore be far from a real surface's, and so may the line-up where the crystals hardly bond.", "The joined cell has rearranged, moving an atom of Li in LiRhO₂ by 1.9 Å, and another search could end elsewhere.", "The crystals have begun to react or mix, and the values include that. These atoms have lost at least half of their shortest bonds to their own crystal, and are bonded to the other: 1 Li of LiRhO₂ (from O to N)."]}, "run_times": ["structure search with the learned potential PET-MAD and D3 (136 atoms): 256 s on 16 vCPUs (Intel Xeon).", "r²SCAN+rVV10 potentials and edges of a bulk crystal in our DFT code, 2 runs (4 atoms): 4 to 7 s each on 16 vCPUs (AMD EPYC).", "HSE06 band edges of a bulk crystal in our DFT code, 2 runs (4 atoms): 5 to 8 s each on 16 vCPUs (AMD EPYC, Intel Xeon).", "r²SCAN+rVV10 relaxation of a slab in our DFT code, 3 runs (64 to 136 atoms): 77 to 897 s each on 16 vCPUs (AMD EPYC, Intel Xeon).", "r²SCAN+rVV10 single point of a slab in our DFT code, 3 runs (64 to 136 atoms): 35 to 265 s each on 16 vCPUs (Intel Xeon)."]}